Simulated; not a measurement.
{"series": "Thermal ALD on NiSi(010) with Si2Cl6 and then H2", "what_changes": "the metal's precursor", "about": "These values are gathered from the members' own records, and the series may have further members that aren't given here. A pair of members is compared in the methods that have both. The methods disagree on it if two put it in opposite orders, each by more than any stated margin, and it's otherwise too close to tell if one is within that margin. Signs are counted likewise. A percentage is null where the mean size is within the margin. Agreement between methods doesn't show that they're right.", "quantities": [{"quantity": "the lowest temperature at which the film grows, limited or not, in K", "methods_and_checks": ["Our own mean-field simulations of thermal ALD on one face of the film, every 25 °C from 50 to 650 °C, with rate constants from plane-wave DFT: rev-vdW-DF2's structures and vibrations, and each functional's single points. Doses are 10 Pa of the precursor for 2 s and 100 Pa of each co-reactant for 10 s. optB88-vdW is close kin to rev-vdW-DF2, and RPBE has no dispersion, which can give a molecule a false barrier to landing. The model has only the film's own surface and buries free carbon only where a quantity says so, so it can miss the decomposition that ends a real window. It assumes that by-products never return, so that an uphill cycle can run, that a dose of Si or B limits itself, and that just one layer of a compound film can react in a cycle, and mixes freely. It also assumes that H and a co-reactant's own species don't crowd the precursor's, though in DFT's layers they do. Many windows rest on that, so a note gives rev-vdW-DF2's value with shared crowding where it differs. Each cycle has its own list of steps, whose choice can change a carbon-bearing precursor's growth hundreds of times, and decide whether there is any. A full layer can jam, since a step's products need their whole size in it, which can give a false lack of growth. Growth can be very sensitive to those sizes: making one residue 7% smaller cut one cycle's a hundredfold, and giving fragments that differ only in H their own sizes, in place of one, moved some onsets by over 200 K, in several functionals alike. Growth counts as the film's where it's near its composition, the precursor doesn't go on depositing with its residues, and no one foreign solid stays favoured, with over one atom a nm² of its foreign elements on the face, through all the doses (in unlimited growth, the precursor's) of the last cycle, or of most of the last ones where they swing. One usually is after some dose, so a real film may be impure. Growth doesn't count as self-limited where a longer dose of the precursor, or of a co-reactant with Al or Zn, was found to raise the deposit steeply, to several layers. All four functionals put every checked deposition from a halide, a carbonyl or RuO4 too far uphill, by about half of its enthalpy's mean size, so a lack of growth, or etching, may be false even where they agree. This model missed our pass mark against published processes (70% of each outcome right, and temperatures within 50 K, better than guessing their median and 75% in order). So did an earlier version, whose cases guided its changes. It ran at its own doses, on flat faces, and is fitted to no case, but wasn't built blind to any. Growth counted, self-limited or not, at any temperature that the paper tried, unless one foreign solid stayed favoured. The figures are rev-vdW-DF2's. Its new cases are too few for a pass. Of 6 processes that grew the metal, it grew it in 3, but all of those are just old cases with one more dose. In 6 that grew an oxide or a nitride, it grew no metal, but nothing else either. For 7 precursors, its temperatures of decomposition were a mean 219 K from the published ones (42% of the absolute temperature; +162 K with its sign), or 120 K (23%; +40 K) if their carbon can become graphite, against 85 K for guessing their median. Many of the published ones are only upper bounds, and one is disputed. On the old cases, which are no test of the changes, it grew the metal in 19 of the 24 that did (RPBE in 4, and rev-vdW-DF2 in 2 if every adsorbate crowds every other), and wrongly in 3 of the 11 that didn't. It was off by 78 K (16%; +58 K) in 18 lowest reported temperatures of growth, against 47 K for guessing, and by 267 K (50%; +255 K) in 8 of decomposition, or 126 K (24%; +37 K) with graphite, against 86 K. Temperatures outside 50 to 650 °C count as those ends, and without graphite 9 of the 15 precursors didn't decompose below 650 °C. Most of the processes that grew the metal burn the ligands of Ru, Rh or Ir, and none confirms the model's growth from a chloride, or of a silicide or an aluminide. The model also missed our pass mark on published processes for Co, Cu, Ni, Pt, W and four nitrides, with no silicide or aluminide among them. They were listed beforehand, but the model was then changed after runs on closely related cycles, and a few weren't calculated. In rev-vdW-DF2 it grew the metal in 13 of 15 that did (7 if every adsorbate crowds every other, and 4 in RPBE), though two of those were only a Cu precursor's own decomposition. The count stayed at 13 until more of nitrogen's steps were added, which made it 14, but that came after these results had been seen, so the gain is no test. It grew the metal in just 2 of 12 more that had been set aside as poorer tests. It grew a conducting nitride in 2 of 10 that did, and only from 450 °C. Of 28 that gave an oxide, another nitride or nothing, it wrongly grew the conductor in 11 (4 with that crowding), and nothing in 14. With O₂ or O₃ as the only co-reactant, all 12 processes of Co, Cu, Ni and W really gave oxides, but it gave the metal in 7. It was off by a mean 122 K (23% of the absolute temperature; +89 K with its sign) in 11 lowest reported temperatures of growth, most of all on the nitrides, against 79 K for guessing their median. In 11 temperatures of decomposition, many only bounds and none on Cu or Ni, it was off by 264 K (51%; +264 K), or 135 K (26%; +84 K) with graphite, against 66 K. Those figures count as 650 °C the 2 that didn't grow below that, and the 7 that didn't decompose (1 with graphite)."], "members": [{"member": "Ni(CH2CHCH2)2", "note": "None up to 923 K in rev-vdW-DF2, r²SCAN+rVV10, optB88-vdW and RPBE. Any metal from the precursor by itself grows at this compound face's rates, though it would soon cover the face, so such growth may be false. As the precursor lands, a ligand already lets go of much of its hold on the metal, so its binding includes that, and its first barriers aren't those of the whole molecule. Whether a search finds such a form is partly chance, and can make similar precursors' binding differ by over 2 eV. The precursor's carbon has no sink in the model's main runs, so any that stays shuts the face, and limits the growth by assumption. A lack of deposition by the precursor alone, or a window's upper end, is therefore no sign that it's stable. In the other limit, if its carbon can also become graphite with no barrier, which may be too easy, the precursor alone first goes on depositing at 150 °C in rev-vdW-DF2. Only bare C atoms and chains become graphite, so any other fragments can jam the face, and delay that by over 100 K. At 200 °C in r²SCAN+rVV10, where no growth is given, Ni starts to deposit within 200 more cycles, though perhaps not as the pure film. A functional was run so long at one temperature at most, so growth may start late at others too. Near or below the simulated amounts of Ni*, DFT's layers rebuild the face or react, so their saturation is unsure, and a real face may go on reacting."}, {"member": "Ni(CH2CHCH2)Cp", "note": "None up to 923 K in rev-vdW-DF2, r²SCAN+rVV10, optB88-vdW and RPBE. Any metal from the precursor by itself grows at this compound face's rates, though it would soon cover the face, so such growth may be false. As the precursor lands, a ligand already lets go of much of its hold on the metal, so its binding includes that, and its first barriers aren't those of the whole molecule. Whether a search finds such a form is partly chance, and can make similar precursors' binding differ by over 2 eV. The precursor's carbon has no sink in the model's main runs, so any that stays shuts the face, and limits the growth by assumption. A lack of deposition by the precursor alone, or a window's upper end, is therefore no sign that it's stable. In the other limit, if its carbon can also become graphite with no barrier, which may be too easy, the precursor alone first goes on depositing at 175 °C in rev-vdW-DF2. Only bare C atoms and chains become graphite, so any other fragments can jam the face, and delay that by over 100 K. Growth counts as self-limited at 500 to 575 °C in r²SCAN+rVV10; 500 °C in optB88-vdW, though it's unlimited at a lower temperature. Only thresholds tell the two apart, so it may still rise in step with the dose. Growth counts as self-limited at 350 °C in optB88-vdW, but may not be saturated, since at up to 100 K less the deposit rises steeply with a longer dose. Near or below the simulated amounts of Ni*, DFT's layers rebuild the face or react, so their saturation is unsure, and a real face may go on reacting."}, {"member": "Ni(CO)4", "note": "None up to 923 K in rev-vdW-DF2, r²SCAN+rVV10, optB88-vdW and RPBE. Any metal from the precursor by itself grows at this compound face's rates, though it would soon cover the face, so such growth may be false. The precursor's carbon has no sink in the model's main runs, so any that stays shuts the face, and limits the growth by assumption. A lack of deposition by the precursor alone, or a window's upper end, is therefore no sign that it's stable. In the other limit, if its carbon can also become graphite with no barrier, which may be too easy, the precursor alone first goes on depositing at 50 °C in rev-vdW-DF2. Only bare C atoms and chains become graphite, so any other fragments can jam the face, and delay that by over 100 K. At 325 °C in RPBE, where no growth is given, Ni starts to deposit within 200 more cycles, though perhaps not as the pure film. A functional was run so long at one temperature at most, so growth may start late at others too. Near or below the simulated amounts of Ni*, DFT's layers rebuild the face or react, so their saturation is unsure, and a real face may go on reacting."}, {"member": "Ni(EtCp)2", "note": "None up to 923 K in rev-vdW-DF2, optB88-vdW and RPBE. In rev-vdW-DF2 and optB88-vdW it may lie at a temperature above 673 K whose equations couldn't be integrated. The cycles already deposit from 673 K in rev-vdW-DF2 (solid SiC), 723 K in r²SCAN+rVV10 (solid SiC) and 598 K in optB88-vdW (solid C), and only the favouring of that solid keeps this from counting. How much of it would form wasn't calculated. Any metal from the precursor by itself grows at this compound face's rates, though it would soon cover the face, so such growth may be false. The precursor's carbon has no sink in the model's main runs, so any that stays shuts the face, and limits the growth by assumption. A lack of deposition by the precursor alone, or a window's upper end, is therefore no sign that it's stable. In the other limit, if its carbon can also become graphite with no barrier, which may be too easy, the precursor alone first goes on depositing at 400 °C in rev-vdW-DF2. Only bare C atoms and chains become graphite, so any other fragments can jam the face, and delay that by over 100 K. Growth counts as self-limited at 325 to 400 °C in optB88-vdW, though it's unlimited at a lower temperature. Only thresholds tell the two apart, so it may still rise in step with the dose. ", "r²SCAN+rVV10": 823.0}, {"member": "Ni(Me-amd)2", "note": "None up to 923 K in rev-vdW-DF2, r²SCAN+rVV10, optB88-vdW and RPBE. Any metal from the precursor by itself grows at this compound face's rates, though it would soon cover the face, so such growth may be false. As the precursor lands, a ligand already lets go of much of its hold on the metal, so its binding includes that, and its first barriers aren't those of the whole molecule. Whether a search finds such a form is partly chance, and can make similar precursors' binding differ by over 2 eV. The precursor's carbon has no sink in the model's main runs, so any that stays shuts the face, and limits the growth by assumption. A lack of deposition by the precursor alone, or a window's upper end, is therefore no sign that it's stable. In the other limit, if its carbon can also become graphite with no barrier, which may be too easy, the precursor alone first goes on depositing at 175 °C in rev-vdW-DF2. Only bare C atoms and chains become graphite, so any other fragments can jam the face, and delay that by over 100 K. Near or below the simulated amounts of Ni*, DFT's layers rebuild the face or react, so their saturation is unsure, and a real face may go on reacting."}, {"member": "Ni(PF3)4", "note": "None up to 923 K in rev-vdW-DF2, r²SCAN+rVV10, optB88-vdW and RPBE. "}, {"member": "Ni(acac)2", "note": "None up to 923 K in rev-vdW-DF2, r²SCAN+rVV10, optB88-vdW and RPBE. How much of it would form wasn't calculated. As the precursor lands, a ligand already lets go of much of its hold on the metal, so its binding includes that, and its first barriers aren't those of the whole molecule. Whether a search finds such a form is partly chance, and can make similar precursors' binding differ by over 2 eV. The precursor's carbon has no sink in the model's main runs, so any that stays shuts the face, and limits the growth by assumption. A lack of deposition by the precursor alone, or a window's upper end, is therefore no sign that it's stable. In the other limit, if its carbon can also become graphite with no barrier, which may be too easy, the precursor alone still stops up to 650 °C in rev-vdW-DF2. Other residues, or fragments that don't reach bare C, can still shut the face, so that is no sign of stability either. At 350 to 400 °C in rev-vdW-DF2 the cycles don't settle, but swing, and their mean is given. Such swings need the model's uniform layer, and may not be real. Near or below the simulated amounts of O*, DFT's layers rebuild the face or react, so their saturation is unsure, and a real face may go on reacting."}, {"member": "Ni(dmap)2", "note": "None up to 923 K in rev-vdW-DF2, r²SCAN+rVV10, optB88-vdW and RPBE. Any metal from the precursor by itself grows at this compound face's rates, though it would soon cover the face, so such growth may be false. As the precursor lands, a ligand already lets go of much of its hold on the metal, so its binding includes that, and its first barriers aren't those of the whole molecule. Whether a search finds such a form is partly chance, and can make similar precursors' binding differ by over 2 eV. The precursor's carbon has no sink in the model's main runs, so any that stays shuts the face, and limits the growth by assumption. A lack of deposition by the precursor alone, or a window's upper end, is therefore no sign that it's stable. In the other limit, if its carbon can also become graphite with no barrier, which may be too easy, the precursor alone first goes on depositing at 200 °C in rev-vdW-DF2. Only bare C atoms and chains become graphite, so any other fragments can jam the face, and delay that by over 100 K. Near or below the simulated amounts of Ni* and O*, DFT's layers rebuild the face or react, so their saturation is unsure, and a real face may go on reacting."}, {"member": "Ni(iPr-amd)2", "note": "None up to 923 K in rev-vdW-DF2, r²SCAN+rVV10, optB88-vdW and RPBE. Any metal from the precursor by itself grows at this compound face's rates, though it would soon cover the face, so such growth may be false. As the precursor lands, a ligand already lets go of much of its hold on the metal, so its binding includes that, and its first barriers aren't those of the whole molecule. Whether a search finds such a form is partly chance, and can make similar precursors' binding differ by over 2 eV. The precursor's carbon has no sink in the model's main runs, so any that stays shuts the face, and limits the growth by assumption. A lack of deposition by the precursor alone, or a window's upper end, is therefore no sign that it's stable. In the other limit, if its carbon can also become graphite with no barrier, which may be too easy, the precursor alone still stops up to 650 °C in rev-vdW-DF2. Other residues, or fragments that don't reach bare C, can still shut the face, so that is no sign of stability either. At 250 to 275 °C in optB88-vdW the cycles don't settle, but swing, and their mean is given. Such swings need the model's uniform layer, and may not be real. Near or below the simulated amounts of Ni*, DFT's layers rebuild the face or react, so their saturation is unsure, and a real face may go on reacting."}, {"member": "Ni(iPr-dad)2", "note": "None up to 923 K in rev-vdW-DF2, optB88-vdW and RPBE. The cycles already deposit from 548 K in rev-vdW-DF2 (solid Si3N4), 598 K in r²SCAN+rVV10 (solid Si3N4) and 648 K in optB88-vdW (solid Si3N4), and only the favouring of that solid keeps this from counting. How much of it would form wasn't calculated. At 550 °C in r²SCAN+rVV10 the deposit's ratio of Si to Ni is over an eighth off 1, so some or all of it is another silicide or the metal, though it counts as NiSi. Any metal from the precursor by itself grows at this compound face's rates, though it would soon cover the face, so such growth may be false. The precursor's carbon has no sink in the model's main runs, so any that stays shuts the face, and limits the growth by assumption. A lack of deposition by the precursor alone, or a window's upper end, is therefore no sign that it's stable. In the other limit, if its carbon can also become graphite with no barrier, which may be too easy, the precursor alone first goes on depositing at 625 °C in rev-vdW-DF2. Only bare C atoms and chains become graphite, so any other fragments can jam the face, and delay that by over 100 K. Only thresholds tell the two apart, so it may still rise in step with the dose.", "r²SCAN+rVV10": 823.0}, {"member": "Ni(tmeda)Cl2", "note": "None up to 923 K in rev-vdW-DF2, r²SCAN+rVV10, optB88-vdW and RPBE. Any metal from the precursor by itself grows at this compound face's rates, though it would soon cover the face, so such growth may be false. The precursor's carbon has no sink in the model's main runs, so any that stays shuts the face, and limits the growth by assumption. A lack of deposition by the precursor alone, or a window's upper end, is therefore no sign that it's stable. Only bare C atoms and chains become graphite, so any other fragments can jam the face, and delay that by over 100 K. NiCl2 leaves as fast as its vapour pressure in the model allows at 350 °C in r²SCAN+rVV10. That rate is an upper bound, and the pressure can be several powers of ten off, so any etching, onset or end of growth there is unsure. Each functional takes free Ni(tmeda)Cl2 at its own lowest spin, with 0 unpaired electrons in rev-vdW-DF2, but 2 in r²SCAN+rVV10 and 2 in RPBE. On the face they all began from rev-vdW-DF2's spin, so one that favours another may bind it too weakly, by up to several tenths of an eV. In rev-vdW-DF2 at 275 to 400 °C a dose converts or removes nearly all of the main solid in the one layer within reach, so with a deeper reach it might go on. Near or below the simulated amounts of Ni*, DFT's layers rebuild the face or react, so their saturation is unsure, and a real face may go on reacting."}, {"member": "NiCl2", "note": "None up to 923 K in rev-vdW-DF2, r²SCAN+rVV10, optB88-vdW and RPBE. For this halide the functionals may err downhill. rev-vdW-DF2's enthalpy of NiCl2(g) → Ni(s) + Cl2(g) at 25 °C is 0.29 eV, 63% under CCSD(T)'s 0.78 (which uses the metal's measured sublimation), and optB88-vdW's is near it. So their growth, above all by the precursor alone, may be false or begin too cold. Any metal from the precursor by itself grows at this compound face's rates, though it would soon cover the face, so such growth may be false. In rev-vdW-DF2 NiCl2's dose is over 10,000 times its vapour pressure at 50 to 275 °C, so it would probably just condense there. The model doesn't let it, so any growth there may be false. In rev-vdW-DF2 at 75 to 400 °C a dose converts or removes nearly all of the main solid in the one layer within reach, so with a deeper reach it might go on. Near or below the simulated amounts of Ni*, DFT's layers rebuild the face or react, so their saturation is unsure, and a real face may go on reacting."}, {"member": "NiCp(NO)", "note": "None up to 923 K in rev-vdW-DF2, r²SCAN+rVV10, optB88-vdW and RPBE. How much of it would form wasn't calculated. Any metal from the precursor by itself grows at this compound face's rates, though it would soon cover the face, so such growth may be false. The precursor's carbon has no sink in the model's main runs, so any that stays shuts the face, and limits the growth by assumption. A lack of deposition by the precursor alone, or a window's upper end, is therefore no sign that it's stable. In the other limit, if its carbon can also become graphite with no barrier, which may be too easy, the precursor alone still stops up to 650 °C in rev-vdW-DF2. Other residues, or fragments that don't reach bare C, can still shut the face, so that is no sign of stability either. Near or below the simulated amounts of O*, DFT's layers rebuild the face or react, so their saturation is unsure, and a real face may go on reacting."}, {"member": "NiCp2", "note": "None up to 923 K in rev-vdW-DF2, optB88-vdW and RPBE. The cycles already deposit from 598 K in rev-vdW-DF2 (solid C), and only the favouring of that solid keeps this from counting. How much of it would form wasn't calculated. At 525 to 575 °C in r²SCAN+rVV10 the deposit's ratio of Si to Ni is over an eighth off 1, so some or all of it is another silicide or the metal, though it counts as NiSi. Any metal from the precursor by itself grows at this compound face's rates, though it would soon cover the face, so such growth may be false. The precursor's carbon has no sink in the model's main runs, so any that stays shuts the face, and limits the growth by assumption. A lack of deposition by the precursor alone, or a window's upper end, is therefore no sign that it's stable. In the other limit, if its carbon can also become graphite with no barrier, which may be too easy, the precursor alone first goes on depositing at 375 °C in rev-vdW-DF2. Only bare C atoms and chains become graphite, so any other fragments can jam the face, and delay that by over 100 K. Growth counts as self-limited at 600 to 650 °C in rev-vdW-DF2; 600 to 650 °C in optB88-vdW, but may not be saturated, since at up to 100 K less the deposit rises steeply with a longer dose. Near or below the simulated amounts of Ni*, DFT's layers rebuild the face or react, so their saturation is unsure, and a real face may go on reacting.", "r²SCAN+rVV10": 798.0}]}, {"quantity": "the lowest temperature at which the precursor by itself goes on depositing its metal, or a carbide, nitride, oxide or phosphide of it, in K", "methods_and_checks": ["Our own mean-field simulations of thermal ALD on one face of the film, every 25 °C from 50 to 650 °C, with rate constants from plane-wave DFT: rev-vdW-DF2's structures and vibrations, and each functional's single points. Doses are 10 Pa of the precursor for 2 s and 100 Pa of each co-reactant for 10 s. optB88-vdW is close kin to rev-vdW-DF2, and RPBE has no dispersion, which can give a molecule a false barrier to landing. The model has only the film's own surface and buries free carbon only where a quantity says so, so it can miss the decomposition that ends a real window. It assumes that by-products never return, so that an uphill cycle can run, that a dose of Si or B limits itself, and that just one layer of a compound film can react in a cycle, and mixes freely. It also assumes that H and a co-reactant's own species don't crowd the precursor's, though in DFT's layers they do. Many windows rest on that, so a note gives rev-vdW-DF2's value with shared crowding where it differs. Each cycle has its own list of steps, whose choice can change a carbon-bearing precursor's growth hundreds of times, and decide whether there is any. A full layer can jam, since a step's products need their whole size in it, which can give a false lack of growth. Growth can be very sensitive to those sizes: making one residue 7% smaller cut one cycle's a hundredfold, and giving fragments that differ only in H their own sizes, in place of one, moved some onsets by over 200 K, in several functionals alike. Growth counts as the film's where it's near its composition, the precursor doesn't go on depositing with its residues, and no one foreign solid stays favoured, with over one atom a nm² of its foreign elements on the face, through all the doses (in unlimited growth, the precursor's) of the last cycle, or of most of the last ones where they swing. One usually is after some dose, so a real film may be impure. Growth doesn't count as self-limited where a longer dose of the precursor, or of a co-reactant with Al or Zn, was found to raise the deposit steeply, to several layers. All four functionals put every checked deposition from a halide, a carbonyl or RuO4 too far uphill, by about half of its enthalpy's mean size, so a lack of growth, or etching, may be false even where they agree. This model missed our pass mark against published processes (70% of each outcome right, and temperatures within 50 K, better than guessing their median and 75% in order). So did an earlier version, whose cases guided its changes. It ran at its own doses, on flat faces, and is fitted to no case, but wasn't built blind to any. Growth counted, self-limited or not, at any temperature that the paper tried, unless one foreign solid stayed favoured. The figures are rev-vdW-DF2's. Its new cases are too few for a pass. Of 6 processes that grew the metal, it grew it in 3, but all of those are just old cases with one more dose. In 6 that grew an oxide or a nitride, it grew no metal, but nothing else either. For 7 precursors, its temperatures of decomposition were a mean 219 K from the published ones (42% of the absolute temperature; +162 K with its sign), or 120 K (23%; +40 K) if their carbon can become graphite, against 85 K for guessing their median. Many of the published ones are only upper bounds, and one is disputed. On the old cases, which are no test of the changes, it grew the metal in 19 of the 24 that did (RPBE in 4, and rev-vdW-DF2 in 2 if every adsorbate crowds every other), and wrongly in 3 of the 11 that didn't. It was off by 78 K (16%; +58 K) in 18 lowest reported temperatures of growth, against 47 K for guessing, and by 267 K (50%; +255 K) in 8 of decomposition, or 126 K (24%; +37 K) with graphite, against 86 K. Temperatures outside 50 to 650 °C count as those ends, and without graphite 9 of the 15 precursors didn't decompose below 650 °C. Most of the processes that grew the metal burn the ligands of Ru, Rh or Ir, and none confirms the model's growth from a chloride, or of a silicide or an aluminide. The model also missed our pass mark on published processes for Co, Cu, Ni, Pt, W and four nitrides, with no silicide or aluminide among them. They were listed beforehand, but the model was then changed after runs on closely related cycles, and a few weren't calculated. In rev-vdW-DF2 it grew the metal in 13 of 15 that did (7 if every adsorbate crowds every other, and 4 in RPBE), though two of those were only a Cu precursor's own decomposition. The count stayed at 13 until more of nitrogen's steps were added, which made it 14, but that came after these results had been seen, so the gain is no test. It grew the metal in just 2 of 12 more that had been set aside as poorer tests. It grew a conducting nitride in 2 of 10 that did, and only from 450 °C. Of 28 that gave an oxide, another nitride or nothing, it wrongly grew the conductor in 11 (4 with that crowding), and nothing in 14. With O₂ or O₃ as the only co-reactant, all 12 processes of Co, Cu, Ni and W really gave oxides, but it gave the metal in 7. It was off by a mean 122 K (23% of the absolute temperature; +89 K with its sign) in 11 lowest reported temperatures of growth, most of all on the nitrides, against 79 K for guessing their median. In 11 temperatures of decomposition, many only bounds and none on Cu or Ni, it was off by 264 K (51%; +264 K), or 135 K (26%; +84 K) with graphite, against 66 K. Those figures count as 650 °C the 2 that didn't grow below that, and the 7 that didn't decompose (1 with graphite)."], "members": [{"member": "Ni(CH2CHCH2)2", "note": "Any metal from the precursor by itself grows at this compound face's rates, though it would soon cover the face, so such growth may be false. As the precursor lands, a ligand already lets go of much of its hold on the metal, so its binding includes that, and its first barriers aren't those of the whole molecule. Whether a search finds such a form is partly chance, and can make similar precursors' binding differ by over 2 eV. The precursor's carbon has no sink in the model's main runs, so any that stays shuts the face, and limits the growth by assumption. A lack of deposition by the precursor alone, or a window's upper end, is therefore no sign that it's stable. In the other limit, if its carbon can also become graphite with no barrier, which may be too easy, the precursor alone first goes on depositing at 150 °C in rev-vdW-DF2. Only bare C atoms and chains become graphite, so any other fragments can jam the face, and delay that by over 100 K. Near or below the simulated amounts of Ni*, DFT's layers rebuild the face or react, so their saturation is unsure, and a real face may go on reacting.", "rev-vdW-DF2": 448.0, "r²SCAN+rVV10": 498.0}, {"member": "Ni(CH2CHCH2)Cp", "note": "With shared crowding, 598 K. Any metal from the precursor by itself grows at this compound face's rates, though it would soon cover the face, so such growth may be false. As the precursor lands, a ligand already lets go of much of its hold on the metal, so its binding includes that, and its first barriers aren't those of the whole molecule. Whether a search finds such a form is partly chance, and can make similar precursors' binding differ by over 2 eV. The precursor's carbon has no sink in the model's main runs, so any that stays shuts the face, and limits the growth by assumption. A lack of deposition by the precursor alone, or a window's upper end, is therefore no sign that it's stable. In the other limit, if its carbon can also become graphite with no barrier, which may be too easy, the precursor alone first goes on depositing at 175 °C in rev-vdW-DF2. Only bare C atoms and chains become graphite, so any other fragments can jam the face, and delay that by over 100 K. Near or below the simulated amounts of Ni*, DFT's layers rebuild the face or react, so their saturation is unsure, and a real face may go on reacting.", "rev-vdW-DF2": 798.0, "r²SCAN+rVV10": 873.0, "optB88-vdW": 773.0, "RPBE": 548.0}, {"member": "Ni(CO)4", "note": "Perhaps lower in rev-vdW-DF2 and optB88-vdW. Any metal from the precursor by itself grows at this compound face's rates, though it would soon cover the face, so such growth may be false. The precursor's carbon has no sink in the model's main runs, so any that stays shuts the face, and limits the growth by assumption. A lack of deposition by the precursor alone, or a window's upper end, is therefore no sign that it's stable. In the other limit, if its carbon can also become graphite with no barrier, which may be too easy, the precursor alone first goes on depositing at 50 °C in rev-vdW-DF2. Only bare C atoms and chains become graphite, so any other fragments can jam the face, and delay that by over 100 K. Near or below the simulated amounts of Ni*, DFT's layers rebuild the face or react, so their saturation is unsure, and a real face may go on reacting.", "r²SCAN+rVV10": 348.0, "RPBE": 598.0}, {"member": "Ni(EtCp)2", "note": "No temperature can be given in r²SCAN+rVV10 and RPBE. With shared crowding, 448 K. Any metal from the precursor by itself grows at this compound face's rates, though it would soon cover the face, so such growth may be false. The precursor's carbon has no sink in the model's main runs, so any that stays shuts the face, and limits the growth by assumption. A lack of deposition by the precursor alone, or a window's upper end, is therefore no sign that it's stable. In the other limit, if its carbon can also become graphite with no barrier, which may be too easy, the precursor alone first goes on depositing at 400 °C in rev-vdW-DF2. Only bare C atoms and chains become graphite, so any other fragments can jam the face, and delay that by over 100 K.", "rev-vdW-DF2": 723.0}, {"member": "Ni(Me-amd)2", "note": "Any metal from the precursor by itself grows at this compound face's rates, though it would soon cover the face, so such growth may be false. As the precursor lands, a ligand already lets go of much of its hold on the metal, so its binding includes that, and its first barriers aren't those of the whole molecule. Whether a search finds such a form is partly chance, and can make similar precursors' binding differ by over 2 eV. The precursor's carbon has no sink in the model's main runs, so any that stays shuts the face, and limits the growth by assumption. A lack of deposition by the precursor alone, or a window's upper end, is therefore no sign that it's stable. In the other limit, if its carbon can also become graphite with no barrier, which may be too easy, the precursor alone first goes on depositing at 175 °C in rev-vdW-DF2. Only bare C atoms and chains become graphite, so any other fragments can jam the face, and delay that by over 100 K. Near or below the simulated amounts of Ni*, DFT's layers rebuild the face or react, so their saturation is unsure, and a real face may go on reacting.", "rev-vdW-DF2": 448.0, "optB88-vdW": 448.0, "RPBE": 423.0}, {"member": "Ni(PF3)4", "note": "None up to 923 K in rev-vdW-DF2, r²SCAN+rVV10, optB88-vdW and RPBE. "}, {"member": "Ni(acac)2", "note": "No temperature can be given in rev-vdW-DF2, r²SCAN+rVV10, optB88-vdW and RPBE. As the precursor lands, a ligand already lets go of much of its hold on the metal, so its binding includes that, and its first barriers aren't those of the whole molecule. Whether a search finds such a form is partly chance, and can make similar precursors' binding differ by over 2 eV. The precursor's carbon has no sink in the model's main runs, so any that stays shuts the face, and limits the growth by assumption. A lack of deposition by the precursor alone, or a window's upper end, is therefore no sign that it's stable. In the other limit, if its carbon can also become graphite with no barrier, which may be too easy, the precursor alone still stops up to 650 °C in rev-vdW-DF2. Other residues, or fragments that don't reach bare C, can still shut the face, so that is no sign of stability either. Near or below the simulated amounts of O*, DFT's layers rebuild the face or react, so their saturation is unsure, and a real face may go on reacting."}, {"member": "Ni(dmap)2", "note": "Any metal from the precursor by itself grows at this compound face's rates, though it would soon cover the face, so such growth may be false. As the precursor lands, a ligand already lets go of much of its hold on the metal, so its binding includes that, and its first barriers aren't those of the whole molecule. Whether a search finds such a form is partly chance, and can make similar precursors' binding differ by over 2 eV. The precursor's carbon has no sink in the model's main runs, so any that stays shuts the face, and limits the growth by assumption. A lack of deposition by the precursor alone, or a window's upper end, is therefore no sign that it's stable. In the other limit, if its carbon can also become graphite with no barrier, which may be too easy, the precursor alone first goes on depositing at 200 °C in rev-vdW-DF2. Only bare C atoms and chains become graphite, so any other fragments can jam the face, and delay that by over 100 K. Near or below the simulated amounts of Ni* and O*, DFT's layers rebuild the face or react, so their saturation is unsure, and a real face may go on reacting.", "r²SCAN+rVV10": 498.0, "RPBE": 498.0}, {"member": "Ni(iPr-amd)2", "note": "No temperature can be given in optB88-vdW and RPBE. With shared crowding, 623 K. Any metal from the precursor by itself grows at this compound face's rates, though it would soon cover the face, so such growth may be false. As the precursor lands, a ligand already lets go of much of its hold on the metal, so its binding includes that, and its first barriers aren't those of the whole molecule. Whether a search finds such a form is partly chance, and can make similar precursors' binding differ by over 2 eV. The precursor's carbon has no sink in the model's main runs, so any that stays shuts the face, and limits the growth by assumption. A lack of deposition by the precursor alone, or a window's upper end, is therefore no sign that it's stable. In the other limit, if its carbon can also become graphite with no barrier, which may be too easy, the precursor alone still stops up to 650 °C in rev-vdW-DF2. Other residues, or fragments that don't reach bare C, can still shut the face, so that is no sign of stability either. Near or below the simulated amounts of Ni*, DFT's layers rebuild the face or react, so their saturation is unsure, and a real face may go on reacting.", "rev-vdW-DF2": 873.0, "r²SCAN+rVV10": 923.0}, {"member": "Ni(iPr-dad)2", "note": "With shared crowding, none. Any metal from the precursor by itself grows at this compound face's rates, though it would soon cover the face, so such growth may be false. The precursor's carbon has no sink in the model's main runs, so any that stays shuts the face, and limits the growth by assumption. A lack of deposition by the precursor alone, or a window's upper end, is therefore no sign that it's stable. In the other limit, if its carbon can also become graphite with no barrier, which may be too easy, the precursor alone first goes on depositing at 625 °C in rev-vdW-DF2. Only bare C atoms and chains become graphite, so any other fragments can jam the face, and delay that by over 100 K.", "r²SCAN+rVV10": 823.0, "optB88-vdW": 873.0}, {"member": "Ni(tmeda)Cl2", "note": "Any metal from the precursor by itself grows at this compound face's rates, though it would soon cover the face, so such growth may be false. The precursor's carbon has no sink in the model's main runs, so any that stays shuts the face, and limits the growth by assumption. A lack of deposition by the precursor alone, or a window's upper end, is therefore no sign that it's stable. Only bare C atoms and chains become graphite, so any other fragments can jam the face, and delay that by over 100 K. Each functional takes free Ni(tmeda)Cl2 at its own lowest spin, with 0 unpaired electrons in rev-vdW-DF2, but 2 in r²SCAN+rVV10 and 2 in RPBE. On the face they all began from rev-vdW-DF2's spin, so one that favours another may bind it too weakly, by up to several tenths of an eV. Near or below the simulated amounts of Ni*, DFT's layers rebuild the face or react, so their saturation is unsure, and a real face may go on reacting."}, {"member": "NiCl2", "note": "For this halide the functionals may err downhill. rev-vdW-DF2's enthalpy of NiCl2(g) → Ni(s) + Cl2(g) at 25 °C is 0.29 eV, 63% under CCSD(T)'s 0.78 (which uses the metal's measured sublimation), and optB88-vdW's is near it. So their growth, above all by the precursor alone, may be false or begin too cold. Any metal from the precursor by itself grows at this compound face's rates, though it would soon cover the face, so such growth may be false. In rev-vdW-DF2 NiCl2's dose is over 10,000 times its vapour pressure at 50 to 275 °C, so it would probably just condense there. The model doesn't let it, so any growth there may be false. Near or below the simulated amounts of Ni*, DFT's layers rebuild the face or react, so their saturation is unsure, and a real face may go on reacting.", "rev-vdW-DF2": 448.0, "r²SCAN+rVV10": 923.0, "optB88-vdW": 498.0, "RPBE": 898.0}, {"member": "NiCp(NO)", "note": "Any metal from the precursor by itself grows at this compound face's rates, though it would soon cover the face, so such growth may be false. The precursor's carbon has no sink in the model's main runs, so any that stays shuts the face, and limits the growth by assumption. A lack of deposition by the precursor alone, or a window's upper end, is therefore no sign that it's stable. In the other limit, if its carbon can also become graphite with no barrier, which may be too easy, the precursor alone still stops up to 650 °C in rev-vdW-DF2. Other residues, or fragments that don't reach bare C, can still shut the face, so that is no sign of stability either. Near or below the simulated amounts of O*, DFT's layers rebuild the face or react, so their saturation is unsure, and a real face may go on reacting.", "rev-vdW-DF2": 823.0, "r²SCAN+rVV10": 873.0, "optB88-vdW": 823.0, "RPBE": 823.0}, {"member": "NiCp2", "note": "No temperature can be given in r²SCAN+rVV10 and RPBE. Any metal from the precursor by itself grows at this compound face's rates, though it would soon cover the face, so such growth may be false. The precursor's carbon has no sink in the model's main runs, so any that stays shuts the face, and limits the growth by assumption. A lack of deposition by the precursor alone, or a window's upper end, is therefore no sign that it's stable. In the other limit, if its carbon can also become graphite with no barrier, which may be too easy, the precursor alone first goes on depositing at 375 °C in rev-vdW-DF2. Only bare C atoms and chains become graphite, so any other fragments can jam the face, and delay that by over 100 K. Near or below the simulated amounts of Ni*, DFT's layers rebuild the face or react, so their saturation is unsure, and a real face may go on reacting.", "rev-vdW-DF2": 723.0, "optB88-vdW": 723.0}]}, {"quantity": "the lowest temperature at which one dose of the precursor by itself leaves a C atom a nm² in broken ligands, in K", "methods_and_checks": ["Our own mean-field simulations of thermal ALD on one face of the film, every 25 °C from 50 to 650 °C, with rate constants from plane-wave DFT: rev-vdW-DF2's structures and vibrations, and each functional's single points. Doses are 10 Pa of the precursor for 2 s and 100 Pa of each co-reactant for 10 s. optB88-vdW is close kin to rev-vdW-DF2, and RPBE has no dispersion, which can give a molecule a false barrier to landing. The model has only the film's own surface and buries free carbon only where a quantity says so, so it can miss the decomposition that ends a real window. It assumes that by-products never return, so that an uphill cycle can run, that a dose of Si or B limits itself, and that just one layer of a compound film can react in a cycle, and mixes freely. It also assumes that H and a co-reactant's own species don't crowd the precursor's, though in DFT's layers they do. Many windows rest on that, so a note gives rev-vdW-DF2's value with shared crowding where it differs. Each cycle has its own list of steps, whose choice can change a carbon-bearing precursor's growth hundreds of times, and decide whether there is any. A full layer can jam, since a step's products need their whole size in it, which can give a false lack of growth. Growth can be very sensitive to those sizes: making one residue 7% smaller cut one cycle's a hundredfold, and giving fragments that differ only in H their own sizes, in place of one, moved some onsets by over 200 K, in several functionals alike. Growth counts as the film's where it's near its composition, the precursor doesn't go on depositing with its residues, and no one foreign solid stays favoured, with over one atom a nm² of its foreign elements on the face, through all the doses (in unlimited growth, the precursor's) of the last cycle, or of most of the last ones where they swing. One usually is after some dose, so a real film may be impure. Growth doesn't count as self-limited where a longer dose of the precursor, or of a co-reactant with Al or Zn, was found to raise the deposit steeply, to several layers. All four functionals put every checked deposition from a halide, a carbonyl or RuO4 too far uphill, by about half of its enthalpy's mean size, so a lack of growth, or etching, may be false even where they agree. This model missed our pass mark against published processes (70% of each outcome right, and temperatures within 50 K, better than guessing their median and 75% in order). So did an earlier version, whose cases guided its changes. It ran at its own doses, on flat faces, and is fitted to no case, but wasn't built blind to any. Growth counted, self-limited or not, at any temperature that the paper tried, unless one foreign solid stayed favoured. The figures are rev-vdW-DF2's. Its new cases are too few for a pass. Of 6 processes that grew the metal, it grew it in 3, but all of those are just old cases with one more dose. In 6 that grew an oxide or a nitride, it grew no metal, but nothing else either. For 7 precursors, its temperatures of decomposition were a mean 219 K from the published ones (42% of the absolute temperature; +162 K with its sign), or 120 K (23%; +40 K) if their carbon can become graphite, against 85 K for guessing their median. Many of the published ones are only upper bounds, and one is disputed. On the old cases, which are no test of the changes, it grew the metal in 19 of the 24 that did (RPBE in 4, and rev-vdW-DF2 in 2 if every adsorbate crowds every other), and wrongly in 3 of the 11 that didn't. It was off by 78 K (16%; +58 K) in 18 lowest reported temperatures of growth, against 47 K for guessing, and by 267 K (50%; +255 K) in 8 of decomposition, or 126 K (24%; +37 K) with graphite, against 86 K. Temperatures outside 50 to 650 °C count as those ends, and without graphite 9 of the 15 precursors didn't decompose below 650 °C. Most of the processes that grew the metal burn the ligands of Ru, Rh or Ir, and none confirms the model's growth from a chloride, or of a silicide or an aluminide. The model also missed our pass mark on published processes for Co, Cu, Ni, Pt, W and four nitrides, with no silicide or aluminide among them. They were listed beforehand, but the model was then changed after runs on closely related cycles, and a few weren't calculated. In rev-vdW-DF2 it grew the metal in 13 of 15 that did (7 if every adsorbate crowds every other, and 4 in RPBE), though two of those were only a Cu precursor's own decomposition. The count stayed at 13 until more of nitrogen's steps were added, which made it 14, but that came after these results had been seen, so the gain is no test. It grew the metal in just 2 of 12 more that had been set aside as poorer tests. It grew a conducting nitride in 2 of 10 that did, and only from 450 °C. Of 28 that gave an oxide, another nitride or nothing, it wrongly grew the conductor in 11 (4 with that crowding), and nothing in 14. With O₂ or O₃ as the only co-reactant, all 12 processes of Co, Cu, Ni and W really gave oxides, but it gave the metal in 7. It was off by a mean 122 K (23% of the absolute temperature; +89 K with its sign) in 11 lowest reported temperatures of growth, most of all on the nitrides, against 79 K for guessing their median. In 11 temperatures of decomposition, many only bounds and none on Cu or Ni, it was off by 264 K (51%; +264 K), or 135 K (26%; +84 K) with graphite, against 66 K. Those figures count as 650 °C the 2 that didn't grow below that, and the 7 that didn't decompose (1 with graphite)."], "members": [{"member": "Ni(CH2CHCH2)2", "note": "Perhaps lower in rev-vdW-DF2, r²SCAN+rVV10, optB88-vdW and RPBE. With shared crowding, 373 K. Any metal from the precursor by itself grows at this compound face's rates, though it would soon cover the face, so such growth may be false. As the precursor lands, a ligand already lets go of much of its hold on the metal, so its binding includes that, and its first barriers aren't those of the whole molecule. Whether a search finds such a form is partly chance, and can make similar precursors' binding differ by over 2 eV. The precursor's carbon has no sink in the model's main runs, so any that stays shuts the face, and limits the growth by assumption. A lack of deposition by the precursor alone, or a window's upper end, is therefore no sign that it's stable. In the other limit, if its carbon can also become graphite with no barrier, which may be too easy, the precursor alone first goes on depositing at 150 °C in rev-vdW-DF2. Only bare C atoms and chains become graphite, so any other fragments can jam the face, and delay that by over 100 K. Near or below the simulated amounts of Ni*, DFT's layers rebuild the face or react, so their saturation is unsure, and a real face may go on reacting."}, {"member": "Ni(CH2CHCH2)Cp", "note": "Perhaps lower in rev-vdW-DF2, r²SCAN+rVV10, optB88-vdW and RPBE. With shared crowding, 348 K. Any metal from the precursor by itself grows at this compound face's rates, though it would soon cover the face, so such growth may be false. As the precursor lands, a ligand already lets go of much of its hold on the metal, so its binding includes that, and its first barriers aren't those of the whole molecule. Whether a search finds such a form is partly chance, and can make similar precursors' binding differ by over 2 eV. The precursor's carbon has no sink in the model's main runs, so any that stays shuts the face, and limits the growth by assumption. A lack of deposition by the precursor alone, or a window's upper end, is therefore no sign that it's stable. In the other limit, if its carbon can also become graphite with no barrier, which may be too easy, the precursor alone first goes on depositing at 175 °C in rev-vdW-DF2. Only bare C atoms and chains become graphite, so any other fragments can jam the face, and delay that by over 100 K. Near or below the simulated amounts of Ni*, DFT's layers rebuild the face or react, so their saturation is unsure, and a real face may go on reacting."}, {"member": "Ni(CO)4", "note": "None up to 923 K in RPBE. With shared crowding, none. Any metal from the precursor by itself grows at this compound face's rates, though it would soon cover the face, so such growth may be false. The precursor's carbon has no sink in the model's main runs, so any that stays shuts the face, and limits the growth by assumption. A lack of deposition by the precursor alone, or a window's upper end, is therefore no sign that it's stable. In the other limit, if its carbon can also become graphite with no barrier, which may be too easy, the precursor alone first goes on depositing at 50 °C in rev-vdW-DF2. Only bare C atoms and chains become graphite, so any other fragments can jam the face, and delay that by over 100 K. Near or below the simulated amounts of Ni*, DFT's layers rebuild the face or react, so their saturation is unsure, and a real face may go on reacting.", "r²SCAN+rVV10": 848.0, "optB88-vdW": 823.0}, {"member": "Ni(EtCp)2", "note": "None up to 923 K in RPBE. Perhaps lower in rev-vdW-DF2, r²SCAN+rVV10 and optB88-vdW. Any metal from the precursor by itself grows at this compound face's rates, though it would soon cover the face, so such growth may be false. The precursor's carbon has no sink in the model's main runs, so any that stays shuts the face, and limits the growth by assumption. A lack of deposition by the precursor alone, or a window's upper end, is therefore no sign that it's stable. In the other limit, if its carbon can also become graphite with no barrier, which may be too easy, the precursor alone first goes on depositing at 400 °C in rev-vdW-DF2. Only bare C atoms and chains become graphite, so any other fragments can jam the face, and delay that by over 100 K."}, {"member": "Ni(Me-amd)2", "note": "Perhaps lower in rev-vdW-DF2, r²SCAN+rVV10, optB88-vdW and RPBE. With shared crowding, 348 K. Any metal from the precursor by itself grows at this compound face's rates, though it would soon cover the face, so such growth may be false. As the precursor lands, a ligand already lets go of much of its hold on the metal, so its binding includes that, and its first barriers aren't those of the whole molecule. Whether a search finds such a form is partly chance, and can make similar precursors' binding differ by over 2 eV. The precursor's carbon has no sink in the model's main runs, so any that stays shuts the face, and limits the growth by assumption. A lack of deposition by the precursor alone, or a window's upper end, is therefore no sign that it's stable. In the other limit, if its carbon can also become graphite with no barrier, which may be too easy, the precursor alone first goes on depositing at 175 °C in rev-vdW-DF2. Only bare C atoms and chains become graphite, so any other fragments can jam the face, and delay that by over 100 K. Near or below the simulated amounts of Ni*, DFT's layers rebuild the face or react, so their saturation is unsure, and a real face may go on reacting."}, {"member": "Ni(acac)2", "note": "Perhaps lower in rev-vdW-DF2, r²SCAN+rVV10, optB88-vdW and RPBE. With shared crowding, 398 K. As the precursor lands, a ligand already lets go of much of its hold on the metal, so its binding includes that, and its first barriers aren't those of the whole molecule. Whether a search finds such a form is partly chance, and can make similar precursors' binding differ by over 2 eV. The precursor's carbon has no sink in the model's main runs, so any that stays shuts the face, and limits the growth by assumption. A lack of deposition by the precursor alone, or a window's upper end, is therefore no sign that it's stable. In the other limit, if its carbon can also become graphite with no barrier, which may be too easy, the precursor alone still stops up to 650 °C in rev-vdW-DF2. Other residues, or fragments that don't reach bare C, can still shut the face, so that is no sign of stability either. Near or below the simulated amounts of O*, DFT's layers rebuild the face or react, so their saturation is unsure, and a real face may go on reacting."}, {"member": "Ni(dmap)2", "note": "Perhaps lower in rev-vdW-DF2, r²SCAN+rVV10, optB88-vdW and RPBE. With shared crowding, 398 K. Any metal from the precursor by itself grows at this compound face's rates, though it would soon cover the face, so such growth may be false. As the precursor lands, a ligand already lets go of much of its hold on the metal, so its binding includes that, and its first barriers aren't those of the whole molecule. Whether a search finds such a form is partly chance, and can make similar precursors' binding differ by over 2 eV. The precursor's carbon has no sink in the model's main runs, so any that stays shuts the face, and limits the growth by assumption. A lack of deposition by the precursor alone, or a window's upper end, is therefore no sign that it's stable. In the other limit, if its carbon can also become graphite with no barrier, which may be too easy, the precursor alone first goes on depositing at 200 °C in rev-vdW-DF2. Only bare C atoms and chains become graphite, so any other fragments can jam the face, and delay that by over 100 K. Near or below the simulated amounts of Ni* and O*, DFT's layers rebuild the face or react, so their saturation is unsure, and a real face may go on reacting."}, {"member": "Ni(iPr-amd)2", "note": "Perhaps lower in rev-vdW-DF2, r²SCAN+rVV10, optB88-vdW and RPBE. Any metal from the precursor by itself grows at this compound face's rates, though it would soon cover the face, so such growth may be false. As the precursor lands, a ligand already lets go of much of its hold on the metal, so its binding includes that, and its first barriers aren't those of the whole molecule. Whether a search finds such a form is partly chance, and can make similar precursors' binding differ by over 2 eV. The precursor's carbon has no sink in the model's main runs, so any that stays shuts the face, and limits the growth by assumption. A lack of deposition by the precursor alone, or a window's upper end, is therefore no sign that it's stable. In the other limit, if its carbon can also become graphite with no barrier, which may be too easy, the precursor alone still stops up to 650 °C in rev-vdW-DF2. Other residues, or fragments that don't reach bare C, can still shut the face, so that is no sign of stability either. Near or below the simulated amounts of Ni*, DFT's layers rebuild the face or react, so their saturation is unsure, and a real face may go on reacting."}, {"member": "Ni(iPr-dad)2", "note": "Perhaps lower in rev-vdW-DF2, r²SCAN+rVV10, optB88-vdW and RPBE. Any metal from the precursor by itself grows at this compound face's rates, though it would soon cover the face, so such growth may be false. The precursor's carbon has no sink in the model's main runs, so any that stays shuts the face, and limits the growth by assumption. A lack of deposition by the precursor alone, or a window's upper end, is therefore no sign that it's stable. In the other limit, if its carbon can also become graphite with no barrier, which may be too easy, the precursor alone first goes on depositing at 625 °C in rev-vdW-DF2. Only bare C atoms and chains become graphite, so any other fragments can jam the face, and delay that by over 100 K."}, {"member": "Ni(tmeda)Cl2", "note": "None up to 923 K in rev-vdW-DF2 and RPBE. Any metal from the precursor by itself grows at this compound face's rates, though it would soon cover the face, so such growth may be false. The precursor's carbon has no sink in the model's main runs, so any that stays shuts the face, and limits the growth by assumption. A lack of deposition by the precursor alone, or a window's upper end, is therefore no sign that it's stable. Only bare C atoms and chains become graphite, so any other fragments can jam the face, and delay that by over 100 K. Each functional takes free Ni(tmeda)Cl2 at its own lowest spin, with 0 unpaired electrons in rev-vdW-DF2, but 2 in r²SCAN+rVV10 and 2 in RPBE. On the face they all began from rev-vdW-DF2's spin, so one that favours another may bind it too weakly, by up to several tenths of an eV. Near or below the simulated amounts of Ni*, DFT's layers rebuild the face or react, so their saturation is unsure, and a real face may go on reacting.", "optB88-vdW": 723.0}, {"member": "NiCp(NO)", "note": "Perhaps lower in rev-vdW-DF2, r²SCAN+rVV10, optB88-vdW and RPBE. With shared crowding, 498 K. Any metal from the precursor by itself grows at this compound face's rates, though it would soon cover the face, so such growth may be false. The precursor's carbon has no sink in the model's main runs, so any that stays shuts the face, and limits the growth by assumption. A lack of deposition by the precursor alone, or a window's upper end, is therefore no sign that it's stable. In the other limit, if its carbon can also become graphite with no barrier, which may be too easy, the precursor alone still stops up to 650 °C in rev-vdW-DF2. Other residues, or fragments that don't reach bare C, can still shut the face, so that is no sign of stability either. Near or below the simulated amounts of O*, DFT's layers rebuild the face or react, so their saturation is unsure, and a real face may go on reacting."}, {"member": "NiCp2", "note": "None up to 923 K in RPBE. Perhaps lower in rev-vdW-DF2, r²SCAN+rVV10 and optB88-vdW. Any metal from the precursor by itself grows at this compound face's rates, though it would soon cover the face, so such growth may be false. The precursor's carbon has no sink in the model's main runs, so any that stays shuts the face, and limits the growth by assumption. A lack of deposition by the precursor alone, or a window's upper end, is therefore no sign that it's stable. In the other limit, if its carbon can also become graphite with no barrier, which may be too easy, the precursor alone first goes on depositing at 375 °C in rev-vdW-DF2. Only bare C atoms and chains become graphite, so any other fragments can jam the face, and delay that by over 100 K. Near or below the simulated amounts of Ni*, DFT's layers rebuild the face or react, so their saturation is unsure, and a real face may go on reacting."}]}, {"quantity": "the lowest temperature at which the precursor by itself goes on depositing if its carbon can also become graphite with no barrier, in K", "methods_and_checks": ["Our own mean-field simulations of thermal ALD on one face of the film, every 25 °C from 50 to 650 °C, with rate constants from plane-wave DFT: rev-vdW-DF2's structures and vibrations, and each functional's single points. Doses are 10 Pa of the precursor for 2 s and 100 Pa of each co-reactant for 10 s. optB88-vdW is close kin to rev-vdW-DF2, and RPBE has no dispersion, which can give a molecule a false barrier to landing. The model has only the film's own surface and buries free carbon only where a quantity says so, so it can miss the decomposition that ends a real window. It assumes that by-products never return, so that an uphill cycle can run, that a dose of Si or B limits itself, and that just one layer of a compound film can react in a cycle, and mixes freely. It also assumes that H and a co-reactant's own species don't crowd the precursor's, though in DFT's layers they do. Many windows rest on that, so a note gives rev-vdW-DF2's value with shared crowding where it differs. Each cycle has its own list of steps, whose choice can change a carbon-bearing precursor's growth hundreds of times, and decide whether there is any. A full layer can jam, since a step's products need their whole size in it, which can give a false lack of growth. Growth can be very sensitive to those sizes: making one residue 7% smaller cut one cycle's a hundredfold, and giving fragments that differ only in H their own sizes, in place of one, moved some onsets by over 200 K, in several functionals alike. Growth counts as the film's where it's near its composition, the precursor doesn't go on depositing with its residues, and no one foreign solid stays favoured, with over one atom a nm² of its foreign elements on the face, through all the doses (in unlimited growth, the precursor's) of the last cycle, or of most of the last ones where they swing. One usually is after some dose, so a real film may be impure. Growth doesn't count as self-limited where a longer dose of the precursor, or of a co-reactant with Al or Zn, was found to raise the deposit steeply, to several layers. All four functionals put every checked deposition from a halide, a carbonyl or RuO4 too far uphill, by about half of its enthalpy's mean size, so a lack of growth, or etching, may be false even where they agree. This model missed our pass mark against published processes (70% of each outcome right, and temperatures within 50 K, better than guessing their median and 75% in order). So did an earlier version, whose cases guided its changes. It ran at its own doses, on flat faces, and is fitted to no case, but wasn't built blind to any. Growth counted, self-limited or not, at any temperature that the paper tried, unless one foreign solid stayed favoured. The figures are rev-vdW-DF2's. Its new cases are too few for a pass. Of 6 processes that grew the metal, it grew it in 3, but all of those are just old cases with one more dose. In 6 that grew an oxide or a nitride, it grew no metal, but nothing else either. For 7 precursors, its temperatures of decomposition were a mean 219 K from the published ones (42% of the absolute temperature; +162 K with its sign), or 120 K (23%; +40 K) if their carbon can become graphite, against 85 K for guessing their median. Many of the published ones are only upper bounds, and one is disputed. On the old cases, which are no test of the changes, it grew the metal in 19 of the 24 that did (RPBE in 4, and rev-vdW-DF2 in 2 if every adsorbate crowds every other), and wrongly in 3 of the 11 that didn't. It was off by 78 K (16%; +58 K) in 18 lowest reported temperatures of growth, against 47 K for guessing, and by 267 K (50%; +255 K) in 8 of decomposition, or 126 K (24%; +37 K) with graphite, against 86 K. Temperatures outside 50 to 650 °C count as those ends, and without graphite 9 of the 15 precursors didn't decompose below 650 °C. Most of the processes that grew the metal burn the ligands of Ru, Rh or Ir, and none confirms the model's growth from a chloride, or of a silicide or an aluminide. The model also missed our pass mark on published processes for Co, Cu, Ni, Pt, W and four nitrides, with no silicide or aluminide among them. They were listed beforehand, but the model was then changed after runs on closely related cycles, and a few weren't calculated. In rev-vdW-DF2 it grew the metal in 13 of 15 that did (7 if every adsorbate crowds every other, and 4 in RPBE), though two of those were only a Cu precursor's own decomposition. The count stayed at 13 until more of nitrogen's steps were added, which made it 14, but that came after these results had been seen, so the gain is no test. It grew the metal in just 2 of 12 more that had been set aside as poorer tests. It grew a conducting nitride in 2 of 10 that did, and only from 450 °C. Of 28 that gave an oxide, another nitride or nothing, it wrongly grew the conductor in 11 (4 with that crowding), and nothing in 14. With O₂ or O₃ as the only co-reactant, all 12 processes of Co, Cu, Ni and W really gave oxides, but it gave the metal in 7. It was off by a mean 122 K (23% of the absolute temperature; +89 K with its sign) in 11 lowest reported temperatures of growth, most of all on the nitrides, against 79 K for guessing their median. In 11 temperatures of decomposition, many only bounds and none on Cu or Ni, it was off by 264 K (51%; +264 K), or 135 K (26%; +84 K) with graphite, against 66 K. Those figures count as 650 °C the 2 that didn't grow below that, and the 7 that didn't decompose (1 with graphite)."], "members": [{"member": "Ni(CH2CHCH2)2", "note": "Any metal from the precursor by itself grows at this compound face's rates, though it would soon cover the face, so such growth may be false. As the precursor lands, a ligand already lets go of much of its hold on the metal, so its binding includes that, and its first barriers aren't those of the whole molecule. Whether a search finds such a form is partly chance, and can make similar precursors' binding differ by over 2 eV. The precursor's carbon has no sink in the model's main runs, so any that stays shuts the face, and limits the growth by assumption. A lack of deposition by the precursor alone, or a window's upper end, is therefore no sign that it's stable. In the other limit, if its carbon can also become graphite with no barrier, which may be too easy, the precursor alone first goes on depositing at 150 °C in rev-vdW-DF2. Only bare C atoms and chains become graphite, so any other fragments can jam the face, and delay that by over 100 K. Near or below the simulated amounts of Ni*, DFT's layers rebuild the face or react, so their saturation is unsure, and a real face may go on reacting.", "rev-vdW-DF2": 423.0, "r²SCAN+rVV10": 448.0, "optB88-vdW": 423.0, "RPBE": 498.0}, {"member": "Ni(CH2CHCH2)Cp", "note": "Any metal from the precursor by itself grows at this compound face's rates, though it would soon cover the face, so such growth may be false. As the precursor lands, a ligand already lets go of much of its hold on the metal, so its binding includes that, and its first barriers aren't those of the whole molecule. Whether a search finds such a form is partly chance, and can make similar precursors' binding differ by over 2 eV. The precursor's carbon has no sink in the model's main runs, so any that stays shuts the face, and limits the growth by assumption. A lack of deposition by the precursor alone, or a window's upper end, is therefore no sign that it's stable. In the other limit, if its carbon can also become graphite with no barrier, which may be too easy, the precursor alone first goes on depositing at 175 °C in rev-vdW-DF2. Only bare C atoms and chains become graphite, so any other fragments can jam the face, and delay that by over 100 K. Near or below the simulated amounts of Ni*, DFT's layers rebuild the face or react, so their saturation is unsure, and a real face may go on reacting.", "rev-vdW-DF2": 448.0, "RPBE": 498.0}, {"member": "Ni(CO)4", "note": "Perhaps lower in rev-vdW-DF2 and optB88-vdW. Any metal from the precursor by itself grows at this compound face's rates, though it would soon cover the face, so such growth may be false. The precursor's carbon has no sink in the model's main runs, so any that stays shuts the face, and limits the growth by assumption. A lack of deposition by the precursor alone, or a window's upper end, is therefore no sign that it's stable. In the other limit, if its carbon can also become graphite with no barrier, which may be too easy, the precursor alone first goes on depositing at 50 °C in rev-vdW-DF2. Only bare C atoms and chains become graphite, so any other fragments can jam the face, and delay that by over 100 K. Near or below the simulated amounts of Ni*, DFT's layers rebuild the face or react, so their saturation is unsure, and a real face may go on reacting.", "r²SCAN+rVV10": 348.0, "RPBE": 598.0}, {"member": "Ni(EtCp)2", "note": "No temperature can be given in RPBE. With shared crowding, 448 K. Any metal from the precursor by itself grows at this compound face's rates, though it would soon cover the face, so such growth may be false. The precursor's carbon has no sink in the model's main runs, so any that stays shuts the face, and limits the growth by assumption. A lack of deposition by the precursor alone, or a window's upper end, is therefore no sign that it's stable. In the other limit, if its carbon can also become graphite with no barrier, which may be too easy, the precursor alone first goes on depositing at 400 °C in rev-vdW-DF2. Only bare C atoms and chains become graphite, so any other fragments can jam the face, and delay that by over 100 K.", "rev-vdW-DF2": 673.0, "r²SCAN+rVV10": 723.0}, {"member": "Ni(Me-amd)2", "note": "Any metal from the precursor by itself grows at this compound face's rates, though it would soon cover the face, so such growth may be false. As the precursor lands, a ligand already lets go of much of its hold on the metal, so its binding includes that, and its first barriers aren't those of the whole molecule. Whether a search finds such a form is partly chance, and can make similar precursors' binding differ by over 2 eV. The precursor's carbon has no sink in the model's main runs, so any that stays shuts the face, and limits the growth by assumption. A lack of deposition by the precursor alone, or a window's upper end, is therefore no sign that it's stable. In the other limit, if its carbon can also become graphite with no barrier, which may be too easy, the precursor alone first goes on depositing at 175 °C in rev-vdW-DF2. Only bare C atoms and chains become graphite, so any other fragments can jam the face, and delay that by over 100 K. Near or below the simulated amounts of Ni*, DFT's layers rebuild the face or react, so their saturation is unsure, and a real face may go on reacting.", "rev-vdW-DF2": 448.0, "optB88-vdW": 448.0, "RPBE": 423.0}, {"member": "Ni(acac)2", "note": "No temperature can be given in rev-vdW-DF2, r²SCAN+rVV10, optB88-vdW and RPBE. As the precursor lands, a ligand already lets go of much of its hold on the metal, so its binding includes that, and its first barriers aren't those of the whole molecule. Whether a search finds such a form is partly chance, and can make similar precursors' binding differ by over 2 eV. The precursor's carbon has no sink in the model's main runs, so any that stays shuts the face, and limits the growth by assumption. A lack of deposition by the precursor alone, or a window's upper end, is therefore no sign that it's stable. In the other limit, if its carbon can also become graphite with no barrier, which may be too easy, the precursor alone still stops up to 650 °C in rev-vdW-DF2. Other residues, or fragments that don't reach bare C, can still shut the face, so that is no sign of stability either. Near or below the simulated amounts of O*, DFT's layers rebuild the face or react, so their saturation is unsure, and a real face may go on reacting."}, {"member": "Ni(dmap)2", "note": "Any metal from the precursor by itself grows at this compound face's rates, though it would soon cover the face, so such growth may be false. As the precursor lands, a ligand already lets go of much of its hold on the metal, so its binding includes that, and its first barriers aren't those of the whole molecule. Whether a search finds such a form is partly chance, and can make similar precursors' binding differ by over 2 eV. The precursor's carbon has no sink in the model's main runs, so any that stays shuts the face, and limits the growth by assumption. A lack of deposition by the precursor alone, or a window's upper end, is therefore no sign that it's stable. In the other limit, if its carbon can also become graphite with no barrier, which may be too easy, the precursor alone first goes on depositing at 200 °C in rev-vdW-DF2. Only bare C atoms and chains become graphite, so any other fragments can jam the face, and delay that by over 100 K. Near or below the simulated amounts of Ni* and O*, DFT's layers rebuild the face or react, so their saturation is unsure, and a real face may go on reacting.", "r²SCAN+rVV10": 498.0, "RPBE": 498.0}, {"member": "Ni(iPr-amd)2", "note": "No temperature can be given in rev-vdW-DF2, r²SCAN+rVV10, optB88-vdW and RPBE. With shared crowding, 573 K. Any metal from the precursor by itself grows at this compound face's rates, though it would soon cover the face, so such growth may be false. As the precursor lands, a ligand already lets go of much of its hold on the metal, so its binding includes that, and its first barriers aren't those of the whole molecule. Whether a search finds such a form is partly chance, and can make similar precursors' binding differ by over 2 eV. The precursor's carbon has no sink in the model's main runs, so any that stays shuts the face, and limits the growth by assumption. A lack of deposition by the precursor alone, or a window's upper end, is therefore no sign that it's stable. In the other limit, if its carbon can also become graphite with no barrier, which may be too easy, the precursor alone still stops up to 650 °C in rev-vdW-DF2. Other residues, or fragments that don't reach bare C, can still shut the face, so that is no sign of stability either. Near or below the simulated amounts of Ni*, DFT's layers rebuild the face or react, so their saturation is unsure, and a real face may go on reacting."}, {"member": "Ni(iPr-dad)2", "note": "No temperature can be given in r²SCAN+rVV10 and optB88-vdW. With shared crowding, none. Any metal from the precursor by itself grows at this compound face's rates, though it would soon cover the face, so such growth may be false. The precursor's carbon has no sink in the model's main runs, so any that stays shuts the face, and limits the growth by assumption. A lack of deposition by the precursor alone, or a window's upper end, is therefore no sign that it's stable. In the other limit, if its carbon can also become graphite with no barrier, which may be too easy, the precursor alone first goes on depositing at 625 °C in rev-vdW-DF2. Only bare C atoms and chains become graphite, so any other fragments can jam the face, and delay that by over 100 K.", "rev-vdW-DF2": 898.0}, {"member": "Ni(tmeda)Cl2", "note": "Any metal from the precursor by itself grows at this compound face's rates, though it would soon cover the face, so such growth may be false. The precursor's carbon has no sink in the model's main runs, so any that stays shuts the face, and limits the growth by assumption. A lack of deposition by the precursor alone, or a window's upper end, is therefore no sign that it's stable. Only bare C atoms and chains become graphite, so any other fragments can jam the face, and delay that by over 100 K. Each functional takes free Ni(tmeda)Cl2 at its own lowest spin, with 0 unpaired electrons in rev-vdW-DF2, but 2 in r²SCAN+rVV10 and 2 in RPBE. On the face they all began from rev-vdW-DF2's spin, so one that favours another may bind it too weakly, by up to several tenths of an eV. Near or below the simulated amounts of Ni*, DFT's layers rebuild the face or react, so their saturation is unsure, and a real face may go on reacting."}, {"member": "NiCp(NO)", "note": "No temperature can be given in rev-vdW-DF2, r²SCAN+rVV10, optB88-vdW and RPBE. Any metal from the precursor by itself grows at this compound face's rates, though it would soon cover the face, so such growth may be false. The precursor's carbon has no sink in the model's main runs, so any that stays shuts the face, and limits the growth by assumption. A lack of deposition by the precursor alone, or a window's upper end, is therefore no sign that it's stable. In the other limit, if its carbon can also become graphite with no barrier, which may be too easy, the precursor alone still stops up to 650 °C in rev-vdW-DF2. Other residues, or fragments that don't reach bare C, can still shut the face, so that is no sign of stability either. Near or below the simulated amounts of O*, DFT's layers rebuild the face or react, so their saturation is unsure, and a real face may go on reacting."}, {"member": "NiCp2", "note": "No temperature can be given in RPBE. With shared crowding, 673 K. Any metal from the precursor by itself grows at this compound face's rates, though it would soon cover the face, so such growth may be false. The precursor's carbon has no sink in the model's main runs, so any that stays shuts the face, and limits the growth by assumption. A lack of deposition by the precursor alone, or a window's upper end, is therefore no sign that it's stable. In the other limit, if its carbon can also become graphite with no barrier, which may be too easy, the precursor alone first goes on depositing at 375 °C in rev-vdW-DF2. Only bare C atoms and chains become graphite, so any other fragments can jam the face, and delay that by over 100 K. Near or below the simulated amounts of Ni*, DFT's layers rebuild the face or react, so their saturation is unsure, and a real face may go on reacting.", "rev-vdW-DF2": 648.0, "r²SCAN+rVV10": 673.0, "optB88-vdW": 673.0}]}, {"quantity": "the width of the film's window of self-limited growth up to 400 °C, in K (25 for each temperature in it)", "methods_and_checks": ["Our own mean-field simulations of thermal ALD on one face of the film, every 25 °C from 50 to 650 °C, with rate constants from plane-wave DFT: rev-vdW-DF2's structures and vibrations, and each functional's single points. Doses are 10 Pa of the precursor for 2 s and 100 Pa of each co-reactant for 10 s. optB88-vdW is close kin to rev-vdW-DF2, and RPBE has no dispersion, which can give a molecule a false barrier to landing. The model has only the film's own surface and buries free carbon only where a quantity says so, so it can miss the decomposition that ends a real window. It assumes that by-products never return, so that an uphill cycle can run, that a dose of Si or B limits itself, and that just one layer of a compound film can react in a cycle, and mixes freely. It also assumes that H and a co-reactant's own species don't crowd the precursor's, though in DFT's layers they do. Many windows rest on that, so a note gives rev-vdW-DF2's value with shared crowding where it differs. Each cycle has its own list of steps, whose choice can change a carbon-bearing precursor's growth hundreds of times, and decide whether there is any. A full layer can jam, since a step's products need their whole size in it, which can give a false lack of growth. Growth can be very sensitive to those sizes: making one residue 7% smaller cut one cycle's a hundredfold, and giving fragments that differ only in H their own sizes, in place of one, moved some onsets by over 200 K, in several functionals alike. Growth counts as the film's where it's near its composition, the precursor doesn't go on depositing with its residues, and no one foreign solid stays favoured, with over one atom a nm² of its foreign elements on the face, through all the doses (in unlimited growth, the precursor's) of the last cycle, or of most of the last ones where they swing. One usually is after some dose, so a real film may be impure. Growth doesn't count as self-limited where a longer dose of the precursor, or of a co-reactant with Al or Zn, was found to raise the deposit steeply, to several layers. All four functionals put every checked deposition from a halide, a carbonyl or RuO4 too far uphill, by about half of its enthalpy's mean size, so a lack of growth, or etching, may be false even where they agree. This model missed our pass mark against published processes (70% of each outcome right, and temperatures within 50 K, better than guessing their median and 75% in order). So did an earlier version, whose cases guided its changes. It ran at its own doses, on flat faces, and is fitted to no case, but wasn't built blind to any. Growth counted, self-limited or not, at any temperature that the paper tried, unless one foreign solid stayed favoured. The figures are rev-vdW-DF2's. Its new cases are too few for a pass. Of 6 processes that grew the metal, it grew it in 3, but all of those are just old cases with one more dose. In 6 that grew an oxide or a nitride, it grew no metal, but nothing else either. For 7 precursors, its temperatures of decomposition were a mean 219 K from the published ones (42% of the absolute temperature; +162 K with its sign), or 120 K (23%; +40 K) if their carbon can become graphite, against 85 K for guessing their median. Many of the published ones are only upper bounds, and one is disputed. On the old cases, which are no test of the changes, it grew the metal in 19 of the 24 that did (RPBE in 4, and rev-vdW-DF2 in 2 if every adsorbate crowds every other), and wrongly in 3 of the 11 that didn't. It was off by 78 K (16%; +58 K) in 18 lowest reported temperatures of growth, against 47 K for guessing, and by 267 K (50%; +255 K) in 8 of decomposition, or 126 K (24%; +37 K) with graphite, against 86 K. Temperatures outside 50 to 650 °C count as those ends, and without graphite 9 of the 15 precursors didn't decompose below 650 °C. Most of the processes that grew the metal burn the ligands of Ru, Rh or Ir, and none confirms the model's growth from a chloride, or of a silicide or an aluminide. The model also missed our pass mark on published processes for Co, Cu, Ni, Pt, W and four nitrides, with no silicide or aluminide among them. They were listed beforehand, but the model was then changed after runs on closely related cycles, and a few weren't calculated. In rev-vdW-DF2 it grew the metal in 13 of 15 that did (7 if every adsorbate crowds every other, and 4 in RPBE), though two of those were only a Cu precursor's own decomposition. The count stayed at 13 until more of nitrogen's steps were added, which made it 14, but that came after these results had been seen, so the gain is no test. It grew the metal in just 2 of 12 more that had been set aside as poorer tests. It grew a conducting nitride in 2 of 10 that did, and only from 450 °C. Of 28 that gave an oxide, another nitride or nothing, it wrongly grew the conductor in 11 (4 with that crowding), and nothing in 14. With O₂ or O₃ as the only co-reactant, all 12 processes of Co, Cu, Ni and W really gave oxides, but it gave the metal in 7. It was off by a mean 122 K (23% of the absolute temperature; +89 K with its sign) in 11 lowest reported temperatures of growth, most of all on the nitrides, against 79 K for guessing their median. In 11 temperatures of decomposition, many only bounds and none on Cu or Ni, it was off by 264 K (51%; +264 K), or 135 K (26%; +84 K) with graphite, against 66 K. Those figures count as 650 °C the 2 that didn't grow below that, and the 7 that didn't decompose (1 with graphite)."], "members": [{"member": "Ni(CH2CHCH2)2", "note": "Any metal from the precursor by itself grows at this compound face's rates, though it would soon cover the face, so such growth may be false. As the precursor lands, a ligand already lets go of much of its hold on the metal, so its binding includes that, and its first barriers aren't those of the whole molecule. Whether a search finds such a form is partly chance, and can make similar precursors' binding differ by over 2 eV. The precursor's carbon has no sink in the model's main runs, so any that stays shuts the face, and limits the growth by assumption. A lack of deposition by the precursor alone, or a window's upper end, is therefore no sign that it's stable. In the other limit, if its carbon can also become graphite with no barrier, which may be too easy, the precursor alone first goes on depositing at 150 °C in rev-vdW-DF2. Only bare C atoms and chains become graphite, so any other fragments can jam the face, and delay that by over 100 K. At 200 °C in r²SCAN+rVV10, where no growth is given, Ni starts to deposit within 200 more cycles, though perhaps not as the pure film. A functional was run so long at one temperature at most, so growth may start late at others too. Near or below the simulated amounts of Ni*, DFT's layers rebuild the face or react, so their saturation is unsure, and a real face may go on reacting.", "rev-vdW-DF2": 0.0, "r²SCAN+rVV10": 0.0, "optB88-vdW": 0.0, "RPBE": 0.0}, {"member": "Ni(CH2CHCH2)Cp", "note": "Any metal from the precursor by itself grows at this compound face's rates, though it would soon cover the face, so such growth may be false. As the precursor lands, a ligand already lets go of much of its hold on the metal, so its binding includes that, and its first barriers aren't those of the whole molecule. Whether a search finds such a form is partly chance, and can make similar precursors' binding differ by over 2 eV. The precursor's carbon has no sink in the model's main runs, so any that stays shuts the face, and limits the growth by assumption. A lack of deposition by the precursor alone, or a window's upper end, is therefore no sign that it's stable. In the other limit, if its carbon can also become graphite with no barrier, which may be too easy, the precursor alone first goes on depositing at 175 °C in rev-vdW-DF2. Only bare C atoms and chains become graphite, so any other fragments can jam the face, and delay that by over 100 K. Growth counts as self-limited at 500 to 575 °C in r²SCAN+rVV10; 500 °C in optB88-vdW, though it's unlimited at a lower temperature. Only thresholds tell the two apart, so it may still rise in step with the dose. Growth counts as self-limited at 350 °C in optB88-vdW, but may not be saturated, since at up to 100 K less the deposit rises steeply with a longer dose. Near or below the simulated amounts of Ni*, DFT's layers rebuild the face or react, so their saturation is unsure, and a real face may go on reacting.", "rev-vdW-DF2": 0.0, "r²SCAN+rVV10": 0.0, "optB88-vdW": 0.0, "RPBE": 0.0}, {"member": "Ni(CO)4", "note": "Any metal from the precursor by itself grows at this compound face's rates, though it would soon cover the face, so such growth may be false. The precursor's carbon has no sink in the model's main runs, so any that stays shuts the face, and limits the growth by assumption. A lack of deposition by the precursor alone, or a window's upper end, is therefore no sign that it's stable. In the other limit, if its carbon can also become graphite with no barrier, which may be too easy, the precursor alone first goes on depositing at 50 °C in rev-vdW-DF2. Only bare C atoms and chains become graphite, so any other fragments can jam the face, and delay that by over 100 K. At 325 °C in RPBE, where no growth is given, Ni starts to deposit within 200 more cycles, though perhaps not as the pure film. A functional was run so long at one temperature at most, so growth may start late at others too. Near or below the simulated amounts of Ni*, DFT's layers rebuild the face or react, so their saturation is unsure, and a real face may go on reacting.", "rev-vdW-DF2": 0.0, "r²SCAN+rVV10": 0.0, "optB88-vdW": 0.0, "RPBE": 0.0}, {"member": "Ni(EtCp)2", "note": "Any metal from the precursor by itself grows at this compound face's rates, though it would soon cover the face, so such growth may be false. The precursor's carbon has no sink in the model's main runs, so any that stays shuts the face, and limits the growth by assumption. A lack of deposition by the precursor alone, or a window's upper end, is therefore no sign that it's stable. In the other limit, if its carbon can also become graphite with no barrier, which may be too easy, the precursor alone first goes on depositing at 400 °C in rev-vdW-DF2. Only bare C atoms and chains become graphite, so any other fragments can jam the face, and delay that by over 100 K. Growth counts as self-limited at 325 to 400 °C in optB88-vdW, though it's unlimited at a lower temperature. Only thresholds tell the two apart, so it may still rise in step with the dose. ", "rev-vdW-DF2": 0.0, "r²SCAN+rVV10": 0.0, "optB88-vdW": 0.0, "RPBE": 0.0}, {"member": "Ni(Me-amd)2", "note": "Any metal from the precursor by itself grows at this compound face's rates, though it would soon cover the face, so such growth may be false. As the precursor lands, a ligand already lets go of much of its hold on the metal, so its binding includes that, and its first barriers aren't those of the whole molecule. Whether a search finds such a form is partly chance, and can make similar precursors' binding differ by over 2 eV. The precursor's carbon has no sink in the model's main runs, so any that stays shuts the face, and limits the growth by assumption. A lack of deposition by the precursor alone, or a window's upper end, is therefore no sign that it's stable. In the other limit, if its carbon can also become graphite with no barrier, which may be too easy, the precursor alone first goes on depositing at 175 °C in rev-vdW-DF2. Only bare C atoms and chains become graphite, so any other fragments can jam the face, and delay that by over 100 K. Near or below the simulated amounts of Ni*, DFT's layers rebuild the face or react, so their saturation is unsure, and a real face may go on reacting.", "rev-vdW-DF2": 0.0, "r²SCAN+rVV10": 0.0, "optB88-vdW": 0.0, "RPBE": 0.0}, {"member": "Ni(PF3)4", "rev-vdW-DF2": 0.0, "r²SCAN+rVV10": 0.0, "optB88-vdW": 0.0, "RPBE": 0.0}, {"member": "Ni(acac)2", "note": "As the precursor lands, a ligand already lets go of much of its hold on the metal, so its binding includes that, and its first barriers aren't those of the whole molecule. Whether a search finds such a form is partly chance, and can make similar precursors' binding differ by over 2 eV. The precursor's carbon has no sink in the model's main runs, so any that stays shuts the face, and limits the growth by assumption. A lack of deposition by the precursor alone, or a window's upper end, is therefore no sign that it's stable. In the other limit, if its carbon can also become graphite with no barrier, which may be too easy, the precursor alone still stops up to 650 °C in rev-vdW-DF2. Other residues, or fragments that don't reach bare C, can still shut the face, so that is no sign of stability either. At 350 to 400 °C in rev-vdW-DF2 the cycles don't settle, but swing, and their mean is given. Such swings need the model's uniform layer, and may not be real. Near or below the simulated amounts of O*, DFT's layers rebuild the face or react, so their saturation is unsure, and a real face may go on reacting.", "rev-vdW-DF2": 0.0, "r²SCAN+rVV10": 0.0, "optB88-vdW": 0.0, "RPBE": 0.0}, {"member": "Ni(dmap)2", "note": "Any metal from the precursor by itself grows at this compound face's rates, though it would soon cover the face, so such growth may be false. As the precursor lands, a ligand already lets go of much of its hold on the metal, so its binding includes that, and its first barriers aren't those of the whole molecule. Whether a search finds such a form is partly chance, and can make similar precursors' binding differ by over 2 eV. The precursor's carbon has no sink in the model's main runs, so any that stays shuts the face, and limits the growth by assumption. A lack of deposition by the precursor alone, or a window's upper end, is therefore no sign that it's stable. In the other limit, if its carbon can also become graphite with no barrier, which may be too easy, the precursor alone first goes on depositing at 200 °C in rev-vdW-DF2. Only bare C atoms and chains become graphite, so any other fragments can jam the face, and delay that by over 100 K. Near or below the simulated amounts of Ni* and O*, DFT's layers rebuild the face or react, so their saturation is unsure, and a real face may go on reacting.", "rev-vdW-DF2": 0.0, "r²SCAN+rVV10": 0.0, "optB88-vdW": 0.0, "RPBE": 0.0}, {"member": "Ni(iPr-amd)2", "note": "Any metal from the precursor by itself grows at this compound face's rates, though it would soon cover the face, so such growth may be false. As the precursor lands, a ligand already lets go of much of its hold on the metal, so its binding includes that, and its first barriers aren't those of the whole molecule. Whether a search finds such a form is partly chance, and can make similar precursors' binding differ by over 2 eV. The precursor's carbon has no sink in the model's main runs, so any that stays shuts the face, and limits the growth by assumption. A lack of deposition by the precursor alone, or a window's upper end, is therefore no sign that it's stable. In the other limit, if its carbon can also become graphite with no barrier, which may be too easy, the precursor alone still stops up to 650 °C in rev-vdW-DF2. Other residues, or fragments that don't reach bare C, can still shut the face, so that is no sign of stability either. At 250 to 275 °C in optB88-vdW the cycles don't settle, but swing, and their mean is given. Such swings need the model's uniform layer, and may not be real. Near or below the simulated amounts of Ni*, DFT's layers rebuild the face or react, so their saturation is unsure, and a real face may go on reacting.", "rev-vdW-DF2": 0.0, "r²SCAN+rVV10": 0.0, "optB88-vdW": 0.0, "RPBE": 0.0}, {"member": "Ni(iPr-dad)2", "note": "At 550 °C in r²SCAN+rVV10 the deposit's ratio of Si to Ni is over an eighth off 1, so some or all of it is another silicide or the metal, though it counts as NiSi. Any metal from the precursor by itself grows at this compound face's rates, though it would soon cover the face, so such growth may be false. The precursor's carbon has no sink in the model's main runs, so any that stays shuts the face, and limits the growth by assumption. A lack of deposition by the precursor alone, or a window's upper end, is therefore no sign that it's stable. In the other limit, if its carbon can also become graphite with no barrier, which may be too easy, the precursor alone first goes on depositing at 625 °C in rev-vdW-DF2. Only bare C atoms and chains become graphite, so any other fragments can jam the face, and delay that by over 100 K. Only thresholds tell the two apart, so it may still rise in step with the dose.", "rev-vdW-DF2": 0.0, "r²SCAN+rVV10": 0.0, "optB88-vdW": 0.0, "RPBE": 0.0}, {"member": "Ni(tmeda)Cl2", "note": "Any metal from the precursor by itself grows at this compound face's rates, though it would soon cover the face, so such growth may be false. The precursor's carbon has no sink in the model's main runs, so any that stays shuts the face, and limits the growth by assumption. A lack of deposition by the precursor alone, or a window's upper end, is therefore no sign that it's stable. Only bare C atoms and chains become graphite, so any other fragments can jam the face, and delay that by over 100 K. NiCl2 leaves as fast as its vapour pressure in the model allows at 350 °C in r²SCAN+rVV10. That rate is an upper bound, and the pressure can be several powers of ten off, so any etching, onset or end of growth there is unsure. Each functional takes free Ni(tmeda)Cl2 at its own lowest spin, with 0 unpaired electrons in rev-vdW-DF2, but 2 in r²SCAN+rVV10 and 2 in RPBE. On the face they all began from rev-vdW-DF2's spin, so one that favours another may bind it too weakly, by up to several tenths of an eV. In rev-vdW-DF2 at 275 to 400 °C a dose converts or removes nearly all of the main solid in the one layer within reach, so with a deeper reach it might go on. Near or below the simulated amounts of Ni*, DFT's layers rebuild the face or react, so their saturation is unsure, and a real face may go on reacting.", "rev-vdW-DF2": 0.0, "r²SCAN+rVV10": 0.0, "optB88-vdW": 0.0, "RPBE": 0.0}, {"member": "NiCl2", "note": "For this halide the functionals may err downhill. rev-vdW-DF2's enthalpy of NiCl2(g) → Ni(s) + Cl2(g) at 25 °C is 0.29 eV, 63% under CCSD(T)'s 0.78 (which uses the metal's measured sublimation), and optB88-vdW's is near it. So their growth, above all by the precursor alone, may be false or begin too cold. Any metal from the precursor by itself grows at this compound face's rates, though it would soon cover the face, so such growth may be false. In rev-vdW-DF2 NiCl2's dose is over 10,000 times its vapour pressure at 50 to 275 °C, so it would probably just condense there. The model doesn't let it, so any growth there may be false. In rev-vdW-DF2 at 75 to 400 °C a dose converts or removes nearly all of the main solid in the one layer within reach, so with a deeper reach it might go on. Near or below the simulated amounts of Ni*, DFT's layers rebuild the face or react, so their saturation is unsure, and a real face may go on reacting.", "rev-vdW-DF2": 0.0, "r²SCAN+rVV10": 0.0, "optB88-vdW": 0.0, "RPBE": 0.0}, {"member": "NiCp(NO)", "note": "Any metal from the precursor by itself grows at this compound face's rates, though it would soon cover the face, so such growth may be false. The precursor's carbon has no sink in the model's main runs, so any that stays shuts the face, and limits the growth by assumption. A lack of deposition by the precursor alone, or a window's upper end, is therefore no sign that it's stable. In the other limit, if its carbon can also become graphite with no barrier, which may be too easy, the precursor alone still stops up to 650 °C in rev-vdW-DF2. Other residues, or fragments that don't reach bare C, can still shut the face, so that is no sign of stability either. Near or below the simulated amounts of O*, DFT's layers rebuild the face or react, so their saturation is unsure, and a real face may go on reacting.", "rev-vdW-DF2": 0.0, "r²SCAN+rVV10": 0.0, "optB88-vdW": 0.0, "RPBE": 0.0}, {"member": "NiCp2", "note": "At 525 to 575 °C in r²SCAN+rVV10 the deposit's ratio of Si to Ni is over an eighth off 1, so some or all of it is another silicide or the metal, though it counts as NiSi. Any metal from the precursor by itself grows at this compound face's rates, though it would soon cover the face, so such growth may be false. The precursor's carbon has no sink in the model's main runs, so any that stays shuts the face, and limits the growth by assumption. A lack of deposition by the precursor alone, or a window's upper end, is therefore no sign that it's stable. In the other limit, if its carbon can also become graphite with no barrier, which may be too easy, the precursor alone first goes on depositing at 375 °C in rev-vdW-DF2. Only bare C atoms and chains become graphite, so any other fragments can jam the face, and delay that by over 100 K. Growth counts as self-limited at 600 to 650 °C in rev-vdW-DF2; 600 to 650 °C in optB88-vdW, but may not be saturated, since at up to 100 K less the deposit rises steeply with a longer dose. Near or below the simulated amounts of Ni*, DFT's layers rebuild the face or react, so their saturation is unsure, and a real face may go on reacting.", "rev-vdW-DF2": 0.0, "r²SCAN+rVV10": 0.0, "optB88-vdW": 0.0, "RPBE": 0.0}], "agreement": {"margin": 25.0, "all methods but RPBE": {"on_each_member's_sign": {"agree": 0, "disagree": 0, "too_close_to_tell": 14}, "on_each_pair's_order": {"agree": 0, "disagree": 0, "too_close_to_tell": 91}}, "all methods": {"on_each_member's_sign": {"agree": 0, "disagree": 0, "too_close_to_tell": 14}, "on_each_pair's_order": {"agree": 0, "disagree": 0, "too_close_to_tell": 91}}, "r²SCAN+rVV10 against rev-vdW-DF2": {"on_each_member's_sign": {"agree": 0, "disagree": 0, "too_close_to_tell": 14}, "on_each_pair's_order": {"agree": 0, "disagree": 0, "too_close_to_tell": 91}, "mean_difference": 0.0, "mean_absolute_difference_as_percent_of_the_mean_size": null, "mean_absolute_difference_in_changes_between_members_as_percent_of_their_mean_size": null}, "optB88-vdW against rev-vdW-DF2": {"on_each_member's_sign": {"agree": 0, "disagree": 0, "too_close_to_tell": 14}, "on_each_pair's_order": {"agree": 0, "disagree": 0, "too_close_to_tell": 91}, "mean_difference": 0.0, "mean_absolute_difference_as_percent_of_the_mean_size": null, "mean_absolute_difference_in_changes_between_members_as_percent_of_their_mean_size": null}, "RPBE against rev-vdW-DF2": {"on_each_member's_sign": {"agree": 0, "disagree": 0, "too_close_to_tell": 14}, "on_each_pair's_order": {"agree": 0, "disagree": 0, "too_close_to_tell": 91}, "mean_difference": 0.0, "mean_absolute_difference_as_percent_of_the_mean_size": null, "mean_absolute_difference_in_changes_between_members_as_percent_of_their_mean_size": null}}}]}